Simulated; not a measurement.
{"formula": "BaLa5Se8", "space_group": "I-4", "property": "Bader charges", "method": {"name": "r²SCAN+rVV10, with Bader's analysis of the density", "program": "our DFT code", "known_error": "In our tests on over 100 crystals, our DFT code's and VASP's mean charges of an element differed by 0.01 e in the median, and by about 0.3 e at most, in perchlorates, where our DFT code's match a calculation with all the electrons."}, "notes": ["A Bader charge is not an oxidation state: in a salt it's usually smaller, and in an alloy it also counts how the atoms share the space.", "Our own script averages the atoms' charges, and gives any maximum of the density on a bond between two like atoms of a non-metal or metalloid to those atoms.", "Electrons between the atoms, as in an electride, count as an atom's unless the density has a maximum there."], "structure": {"cell": {"a": 9.173, "c": 9.114}, "sites": [["Ba", "2a", 0, 0, 0], ["La", "2c", 0, 0.5, 0.25], ["La", "8g", 0.1273, 0.2509, 0.6275], ["Se", "8g", 0.0748, 0.179, 0.3076], ["Se", "8g", 0.0777, 0.3338, 0.9484]], "relaxed_in": "r²SCAN+rVV10", "starting_structure": "a guess, made by putting other elements into another crystal's structure, and relaxing or resizing it with learned potentials"}, "values": {"mean_charges_e": {"Ba": 1.36, "La": 1.78, "Se": -1.28}, "mean_basin_volumes_Å3": {"Ba": 24.6, "La": 21.9, "Se": 31.1}}, "ground_state": {"method": "r²SCAN+rVV10", "program": "our DFT code", "energy_above_hull_meV_per_atom": 7, "magnetic_order": "none"}, "notes_on_the_results": {"notes": ["The remaining notes are on the crystal's structure and ground state.", "The ground state's Fermi level lies about 0.4 eV above a gap of about 2.1 eV, with 1 electron between them for every 14 atoms."]}, "run_times": {"this_property": ["Our DFT code, r²SCAN+rVV10 single point with Bader charges (14 atoms, 256 k-points): 32 s on 16 vCPUs (AMD EPYC)."]}}